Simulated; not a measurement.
{"subject": "Diffusion of Si along the Σ7 (21-30)[0001] symmetric tilt boundary of Ru (hcp)", "series": ["Solutes and the host's own atoms diffusing along the Σ7 (21-30)[0001] symmetric tilt boundary of Ru (hcp), in which the moving element changes", "Diffusion of Si along grain boundaries of Ru (hcp), in which the boundary changes", "Diffusion of Si along the Σ7 (21-30)[0001] symmetric tilt boundary of metals, in which the host changes"], "method": "Plane-wave PAW r²SCAN, at a cutoff of 450 eV, with no spin–orbit coupling, zero-point energy, tunnelling or entropy. The periodic cell has 108 sites and one defect, 8.3 Å from its images. Its size is fixed, as are the atoms at its second boundary, 12.2 Å away. The perfect crystal's cell has 96 sites, and meshes that are about as dense. A learned potential proposed the defect's forms and the hops between them, some of several atoms at once, within about 4.5 Å of the boundary. An optimiser of ours then relaxed on r²SCAN's forces the forms that might be lowest, and the forms and saddles of the lowest routes, aiming at 0.03 eV/Å, on 6 k-points and with a Gaussian smearing of 0.25 eV. Those runs had no spin. It passed by those of the host's hops that the potential, corrected by the case's DFT results, put about 0.3 eV or more under their route's top. Hops in which atoms pass from site to site in a ring round the cell were left out. Each relaxed hop was traced from end to end, in steps that move no atom by more than about 1 Å, so a short one may have no points but its ends and its top. No frequencies were calculated. Each energy is a single point on 39 k-points, with a search for lower electronic states, extrapolated from a smearing of 0.15 eV. There the program solves a few k-points and interpolates to the rest, and the search's trials take a coarser mesh. The other methods are such single points on r²SCAN's deciding structures, on 39 k-points, scaled to their own volume of Ru: PBEsol (360 eV, lengths × 0.9954) and RPBE (360 eV, lengths × 1.0116). Lengths, charges and moments are r²SCAN's. A route is a chain of hops that carries Si on without end, at least partly along the named direction, and its migration barrier is its highest point over that defect's lowest form. A guest and its vacancy or extra atom travel together, within about half the cell's width, so routes on which they part are left out. Each activation energy counts from the lowest state in its own cell, so where the boundary binds the mover it can have a higher one than the crystal and still carry more. An activation energy adds the cost of forming that defect from the lowest state of Si in the same cell, with the host's atoms taken from or given to the perfect crystal.", "known_errors": "In random cases without a gap, a second search, twice as hard and on another potential, changed the easiest direction's value by 0.03 eV on average (2% of the mean value), and by over 0.1 eV in 4 of 32, and the other direction's by 0.02 eV on average (1% of the mean value), and by over 0.1 eV in 3 of 32. In tests, mostly of metals' grain boundaries, a new search in a cell of about twice the area changed the easiest direction's value by 0.15 eV on average (8% of the mean value), and by over 0.1 eV in 7 of 12, and the other direction's by 0.13 eV on average (6% of the mean value), and by over 0.1 eV in 3 of 11. One ordered boundary or interface at 0 K isn't a real one, which is more disordered and has many routes.", "lab_check": "This sort missed its lab check, of activation energies in metals. Differences between guests in one metal were off by 0.41 eV, or 148% of their measured size. Differences between metals' self-diffusion were off by 0.50 eV, or 54% of their measured size. Most guests' measurements are of the triple product, which includes segregation, and were compared with the route's top over the guest in the perfect crystal. The median of three of our higher-energy boundaries stood for a polycrystal. Each was taken in its easiest direction, though a real polycrystal needs the harder ones too.", "clean_boundary": {"method": "r²SCAN", "crystal": "hcp", "sigma": 7, "disorientation_deg": 21.79, "energy_J_m2": 1.841, "excess_volume_A": 0.29, "work_of_separation_J_m2": 5.22, "roomiest_hole_radius_A": 2.02, "roomiest_hole_radius_in_the_bulk_A": 1.89, "repeat_in_coincidence_cells": 1, "found_by": "A search of 1,330 trials on interatomic potentials, ranked by the learned PET-MAD, varied the grains' slide, the boundary's number of atoms and its repeat, at the crystal's composition. r²SCAN relaxed the lowest candidates, and this is the lowest of those that ended soundly, or the simplest that ties with it."}, "doubts": ["Some of these results are doubtful; see the notes after them."], "in_the_perfect_crystal": [{"defect": "Si on a site", "searched": {"PET-MAD": {"starts": 5, "forms": 1}, "r²SCAN": {"forms": 1}}, "forms": [{"form": "A", "Si": {"neighbours_A": {"Ru": [2.64, 2.64, 2.64, 2.64, 2.64, 2.64, 2.71, 2.71, 2.71, 2.71, 2.71, 2.72]}, "next_atom_beyond_those_A": 3.78, "Voronoi_volume_A3": 13.5, "from_the_nearest_Ru_site_A": 0.0, "Bader_charge_e": 0.35}, "over_the_lowest_form_eV": {"r²SCAN": 0.0}}], "lowest_form_over_the_lowest_state_of_Si_here_eV": {"r²SCAN": 0.0, "PBEsol": 0.0, "RPBE": 0.0}}, {"defect": "Si in place of Ru, with one Ru vacancy", "searched": {"PET-MAD": {"starts": 40, "forms": 11, "paths": 30}, "r²SCAN": {"forms": 4, "paths": 2, "further_tops_looked_at": 1}}, "forms": [{"form": "A", "Si": {"neighbours_A": {"Ru": [2.61, 2.61, 2.66, 2.66, 2.66, 2.66, 2.66, 2.7, 2.7, 2.73, 2.73]}, "next_atom_beyond_those_A": 3.77, "Voronoi_volume_A3": 14.5, "from_the_nearest_Ru_site_A": 0.02, "Bader_charge_e": 0.31}, "emptiest_Ru_site_before_it_was_emptied": {"neighbours_A": {"Ru": [2.64, 2.64, 2.64, 2.64, 2.64, 2.64, 2.7, 2.7, 2.7, 2.7, 2.7, 2.7]}, "next_atom_beyond_those_A": 3.78, "Voronoi_volume_A3": 13.5}, "nearest_atom_to_that_site_now_A": 2.6, "Si_to_that_A": 2.62, "over_the_lowest_form_eV": {"r²SCAN": 0.0}}, {"form": "B", "Si": {"neighbours_A": {"Ru": [2.63, 2.63, 2.63, 2.63, 2.64, 2.64, 2.66, 2.68, 2.73, 2.74, 2.75]}, "next_atom_beyond_those_A": 3.75, "Voronoi_volume_A3": 14.5, "from_the_nearest_Ru_site_A": 0.04, "Bader_charge_e": 0.3}, "emptiest_Ru_site_before_it_was_emptied": {"neighbours_A": {"Ru": [2.64, 2.64, 2.64, 2.64, 2.64, 2.64, 2.7, 2.7, 2.7, 2.7, 2.7, 2.7]}, "next_atom_beyond_those_A": 3.78, "Voronoi_volume_A3": 13.5}, "nearest_atom_to_that_site_now_A": 2.61, "Si_to_that_A": 2.71, "over_the_lowest_form_eV": {"r²SCAN": 0.09}}], "lowest_form_over_the_lowest_state_of_Si_here_eV": {"r²SCAN": 2.53, "PBEsol": 2.74, "RPBE": 2.38}, "main_hops": [{"hop": 1, "between_forms": ["A", "A"], "atoms_that_move_A": [["Si", 2.6]], "Si_at_the_top": {"neighbours_A": {"Ru": [2.37, 2.37, 2.37, 2.37]}, "next_atom_beyond_those_A": 2.99, "Voronoi_volume_A3": 16.8, "Bader_charge_e": 0.76}, "top_over_its_two_ends_eV": {"r²SCAN": [0.66, 0.66]}, "top_over_the_lowest_form_eV": {"r²SCAN": 0.66}}, {"hop": 2, "between_forms": ["A", "B"], "atoms_that_move_A": [["Ru", 2.58]], "Ru_at_the_top": {"neighbours_A": {"Si": [2.35], "Ru": [2.42, 2.5, 2.63, 2.79, 2.83]}, "next_atom_beyond_those_A": 3.06, "Voronoi_volume_A3": 17.2, "Bader_charge_e": -0.17}, "top_over_its_two_ends_eV": {"r²SCAN": [1.79, 1.7]}, "top_over_the_lowest_form_eV": {"r²SCAN": 1.79}}], "lowest_route_in_any_direction": {"hops_in_a_repeat": 6, "repeat_A": 4.26, "highest_hop": 2, "migration_barrier_eV": {"r²SCAN": 1.79, "PBEsol": 1.88, "RPBE": 1.64}}}, {"defect": "Si as an interstitial, or on a site beside an interstitial Ru atom", "not_calculated": "The learned potential put this defect's forms, and any routes that it found, over 1 eV above another's."}], "at_the_boundary": [{"defect": "Si on a site", "searched": {"PET-MAD": {"starts": 35, "forms": 19}, "r²SCAN": {"forms": 2}}, "forms": [{"form": "A", "Si": {"height_A": 0.71, "neighbours_A": {"Ru": [2.34, 2.41, 2.51, 2.53, 2.56, 2.56, 2.61, 2.61, 2.7]}, "next_atom_beyond_those_A": 3.31, "Voronoi_volume_A3": 13.2, "from_the_nearest_Ru_site_A": 0.26, "Bader_charge_e": 0.59}, "over_the_lowest_form_eV": {"r²SCAN": 0.0}}], "lowest_form_over_the_lowest_state_of_Si_here_eV": {"r²SCAN": 0.0, "PBEsol": 0.0, "RPBE": 0.0}}, {"defect": "Si in place of Ru, with one Ru vacancy", "searched": {"PET-MAD": {"starts": 292, "forms": 274, "paths": 556}, "r²SCAN": {"forms": 29, "paths": 27, "further_tops_looked_at": 5}}, "forms": [{"form": "A", "Si": {"height_A": 0.72, "neighbours_A": {"Ru": [2.3, 2.34, 2.45, 2.54, 2.54, 2.58, 2.58, 2.58, 2.7]}, "next_atom_beyond_those_A": 3.29, "Voronoi_volume_A3": 12.8, "from_the_nearest_Ru_site_A": 0.24, "Bader_charge_e": 0.73}, "emptiest_Ru_site_before_it_was_emptied": {"height_A": 0.61, "neighbours_A": {"Ru": [2.38, 2.41, 2.55, 2.62, 2.62, 2.65, 2.65, 2.69, 2.91, 3.07, 3.07]}, "next_atom_beyond_those_A": 3.51, "Voronoi_volume_A3": 14.0}, "nearest_atom_to_that_site_now_A": 2.1, "Si_to_that_A": 4.27, "over_the_lowest_form_eV": {"r²SCAN": 0.0}}, {"form": "B", "Si": {"height_A": 0.61, "neighbours_A": {"Ru": [2.42, 2.47, 2.52, 2.57, 2.6, 2.62, 2.62, 2.66, 2.68, 2.71]}, "next_atom_beyond_those_A": 3.54, "Voronoi_volume_A3": 13.4, "from_the_nearest_Ru_site_A": 0.06, "Bader_charge_e": 0.44}, "emptiest_Ru_site_before_it_was_emptied": {"height_A": 1.77, "neighbours_A": {"Ru": [2.38, 2.56, 2.58, 2.58, 2.59, 2.6, 2.66, 2.66, 2.75, 2.75, 2.88]}, "next_atom_beyond_those_A": 3.57, "Voronoi_volume_A3": 13.3}, "nearest_atom_to_that_site_now_A": 2.07, "Si_to_that_A": 2.61, "over_the_lowest_form_eV": {"r²SCAN": 0.78}}, {"form": "C", "Si": {"height_A": 1.54, "neighbours_A": {"Ru": [2.49, 2.58, 2.58, 2.64, 2.72, 2.72, 2.74, 2.79, 2.79, 2.8]}, "next_atom_beyond_those_A": 3.42, "Voronoi_volume_A3": 15.7, "from_the_nearest_Ru_site_A": 0.25, "Bader_charge_e": 0.35}, "emptiest_Ru_site_before_it_was_emptied": {"height_A": 0.61, "neighbours_A": {"Ru": [2.38, 2.41, 2.55, 2.62, 2.62, 2.65, 2.65, 2.69, 2.91, 3.07, 3.07]}, "next_atom_beyond_those_A": 3.51, "Voronoi_volume_A3": 14.0}, "nearest_atom_to_that_site_now_A": 2.15, "Si_to_that_A": 2.15, "over_the_lowest_form_eV": {"r²SCAN": 1.2}}, {"form": "D", "Si": {"height_A": 1.83, "neighbours_A": {"Ru": [2.31, 2.43, 2.49, 2.53, 2.58, 2.61, 2.68, 2.76, 2.83, 2.84]}, "next_atom_beyond_those_A": 3.44, "Voronoi_volume_A3": 13.5, "from_the_nearest_Ru_site_A": 0.08, "Bader_charge_e": 0.63}, "emptiest_Ru_site_before_it_was_emptied": {"height_A": 0.56, "neighbours_A": {"Ru": [2.56, 2.59, 2.61, 2.62, 2.65, 2.65, 2.65, 2.66, 2.66, 2.66, 2.66]}, "next_atom_beyond_those_A": 3.6, "Voronoi_volume_A3": 13.4}, "nearest_atom_to_that_site_now_A": 2.39, "Si_to_that_A": 2.67, "over_the_lowest_form_eV": {"r²SCAN": 1.28}}, {"form": "E", "Si": {"height_A": 2.06, "neighbours_A": {"Ru": [2.48, 2.49, 2.5, 2.52, 2.56, 2.61, 2.64, 2.64, 2.74, 2.83]}, "next_atom_beyond_those_A": 3.58, "Voronoi_volume_A3": 13.7, "from_the_nearest_Ru_site_A": 0.13, "Bader_charge_e": 0.43}, "emptiest_Ru_site_before_it_was_emptied": {"height_A": 3.14, "neighbours_A": {"Ru": [2.55, 2.62, 2.62, 2.63, 2.63, 2.64, 2.64, 2.65, 2.65, 2.66, 2.79, 2.9]}, "next_atom_beyond_those_A": 3.66, "Voronoi_volume_A3": 13.3}, "nearest_atom_to_that_site_now_A": 2.22, "Si_to_that_A": 2.63, "over_the_lowest_form_eV": {"r²SCAN": 1.69}}, {"form": "F", "Si": {"height_A": 3.21, "neighbours_A": {"Ru": [2.42, 2.53, 2.53, 2.54, 2.6, 2.6, 2.64, 2.68, 2.71, 2.84, 3.09]}, "next_atom_beyond_those_A": 3.53, "Voronoi_volume_A3": 13.7, "from_the_nearest_Ru_site_A": 0.08, "Bader_charge_e": 0.44}, "emptiest_Ru_site_before_it_was_emptied": {"height_A": 1.97, "neighbours_A": {"Ru": [2.56, 2.6, 2.62, 2.62, 2.63, 2.63, 2.63, 2.65, 2.65, 2.65, 2.9]}, "next_atom_beyond_those_A": 3.69, "Voronoi_volume_A3": 13.7}, "nearest_atom_to_that_site_now_A": 2.35, "Si_to_that_A": 2.65, "over_the_lowest_form_eV": {"r²SCAN": 1.77}}, {"form": "G", "Si": {"height_A": 0.73, "neighbours_A": {"Ru": [2.35, 2.41, 2.49, 2.5, 2.56, 2.56, 2.59, 2.6, 2.7]}, "next_atom_beyond_those_A": 3.35, "Voronoi_volume_A3": 13.2, "from_the_nearest_Ru_site_A": 0.3, "Bader_charge_e": 0.59}, "emptiest_Ru_site_before_it_was_emptied": {"height_A": 3.84, "neighbours_A": {"Ru": [2.64, 2.64, 2.64, 2.64, 2.64, 2.64, 2.66, 2.67, 2.7, 2.72, 2.79, 2.84]}, "next_atom_beyond_those_A": 3.79, "Voronoi_volume_A3": 13.6}, "nearest_atom_to_that_site_now_A": 2.52, "Si_to_that_A": 4.44, "over_the_lowest_form_eV": {"r²SCAN": 2.08}}], "lowest_form_over_the_lowest_state_of_Si_here_eV": {"r²SCAN": 0.69, "PBEsol": 0.82, "RPBE": 0.67}, "main_hops": [{"hop": 1, "between_forms": ["D", "B"], "atoms_that_move_A": [["Si", 2.62]], "Si_at_the_top": {"height_A": 1.33, "neighbours_A": {"Ru": [2.22, 2.25, 2.45, 2.54, 2.79]}, "next_atom_beyond_those_A": 3.01, "Voronoi_volume_A3": 15.9, "Bader_charge_e": 1.01}, "top_over_its_two_ends_eV": {"r²SCAN": [0.66, 1.16]}, "top_over_the_lowest_form_eV": {"r²SCAN": 1.94}}, {"hop": 2, "between_forms": ["D", "C"], "atoms_that_move_A": [["Ru", 2.57]], "Ru_at_the_top": {"height_A": 0.02, "neighbours_A": {"Si": [2.32], "Ru": [2.39, 2.47, 2.63, 2.82]}, "next_atom_beyond_those_A": 2.97, "Voronoi_volume_A3": 16.5, "Bader_charge_e": -0.25}, "top_over_its_two_ends_eV": {"r²SCAN": [1.11, 1.18]}, "top_over_the_lowest_form_eV": {"r²SCAN": 2.39}}, {"hop": 3, "between_forms": ["E", "F"], "atoms_that_move_A": [["Si", 2.65]], "Si_at_the_top": {"height_A": 2.74, "neighbours_A": {"Ru": [2.26, 2.34, 2.35, 2.45, 2.64, 2.77]}, "next_atom_beyond_those_A": 3.26, "Voronoi_volume_A3": 15.9, "Bader_charge_e": 0.85}, "top_over_its_two_ends_eV": {"r²SCAN": [0.96, 0.88]}, "top_over_the_lowest_form_eV": {"r²SCAN": 2.65}}, {"hop": 4, "between_forms": ["one that isn't listed", "one that isn't listed"], "atoms_that_move_A": [["Ru", 1.46], ["Ru", 1.04]], "Ru_at_the_top": {"height_A": 0.27, "neighbours_A": {"Ru": [2.37, 2.44, 2.44, 2.63, 2.86, 2.87], "Si": [2.66]}, "next_atom_beyond_those_A": 3.3, "Voronoi_volume_A3": 16.5, "Bader_charge_e": -0.01}, "top_over_the_lowest_form_eV": {"r²SCAN": 3.14}}, {"hop": 5, "between_forms": ["one that isn't listed", "G"], "atoms_that_move_A": [["Ru", 2.52]], "Ru_at_the_top": {"height_A": 3.17, "neighbours_A": {"Ru": [2.57, 2.57, 2.65, 2.79, 2.99, 3.0, 3.09, 3.1], "Si": [2.58]}, "next_atom_beyond_those_A": 3.33, "Voronoi_volume_A3": 17.6, "Bader_charge_e": 0.02, "moment_muB": 0.92}, "top_over_the_lowest_form_eV": {"r²SCAN": 3.15}}, {"hop": 6, "between_forms": ["A", "G"], "atoms_that_move_A": [["Ru", 2.67], ["Ru", 2.53]], "Ru_at_the_top": {"height_A": 1.19, "neighbours_A": {"Ru": [2.42, 2.47, 2.48, 2.5, 2.54, 2.63, 2.64, 2.87]}, "next_atom_beyond_those_A": 3.23, "Voronoi_volume_A3": 14.6, "Bader_charge_e": -0.02}, "top_over_its_two_ends_eV": {"r²SCAN": [3.21, 1.13]}, "top_over_the_lowest_form_eV": {"r²SCAN": 3.21}}, {"hop": 7, "between_forms": ["one that isn't listed", "one that isn't listed"], "atoms_that_move_A": [["Ru", 2.73]], "Ru_at_the_top": {"height_A": 0.5, "neighbours_A": {"Si": [2.26], "Ru": [2.52, 2.52, 2.54, 2.68, 2.68, 2.86, 2.86, 2.87]}, "next_atom_beyond_those_A": 3.22, "Voronoi_volume_A3": 15.8, "Bader_charge_e": -0.41}, "top_over_the_lowest_form_eV": {"r²SCAN": 3.23}}], "lowest_route_along_[0001]": {"hops_in_a_repeat": 8, "repeat_A": {"[0001]": 4.26, "[4-510]": 0.0}, "highest_hop": 2, "migration_barrier_eV": {"r²SCAN": 2.39, "PBEsol": 2.42, "RPBE": 2.19}}, "lowest_route_along_[4-510]": {"hops_in_a_repeat": 17, "repeat_A": {"[0001]": 0.0, "[4-510]": 7.15}, "highest_hop": 7, "migration_barrier_eV": {"r²SCAN": 3.23, "PBEsol": 3.4, "RPBE": 3.0}}}, {"defect": "Si as an interstitial, or on a site beside an interstitial Ru atom", "searched": {"PET-MAD": {"starts": 201, "forms": 83, "paths": 1046}, "r²SCAN": {"forms": 15, "paths": 12, "further_tops_looked_at": 31}}, "forms": [{"form": "A", "Si": {"height_A": 0.76, "neighbours_A": {"Ru": [2.19, 2.24, 2.35, 2.47, 2.53, 2.55, 2.63, 2.64, 2.69]}, "next_atom_beyond_those_A": 3.28, "Voronoi_volume_A3": 11.9, "from_the_nearest_Ru_site_A": 1.78, "Bader_charge_e": 1.03}, "host_atoms_well_off_their_sites": 1, "over_the_lowest_form_eV": {"r²SCAN": 0.0}}, {"form": "B", "Si": {"height_A": 0.75, "neighbours_A": {"Ru": [2.2, 2.24, 2.35, 2.48, 2.52, 2.55, 2.59, 2.59, 2.65]}, "next_atom_beyond_those_A": 3.33, "Voronoi_volume_A3": 11.7, "from_the_nearest_Ru_site_A": 1.77, "Bader_charge_e": 1.01}, "over_the_lowest_form_eV": {"r²SCAN": 0.04}}, {"form": "C", "Si": {"height_A": 1.92, "neighbours_A": {"Ru": [2.2, 2.25, 2.37, 2.43, 2.5, 2.58, 2.65, 2.66, 2.72]}, "next_atom_beyond_those_A": 3.26, "Voronoi_volume_A3": 12.1, "from_the_nearest_Ru_site_A": 0.97, "Bader_charge_e": 1.02}, "Ru_atom_farthest_off_a_site": {"height_A": 0.25, "neighbours_A": {"Si": [2.2], "Ru": [2.5, 2.57, 2.61, 2.61, 2.65, 2.69, 2.7, 2.78]}, "next_atom_beyond_those_A": 3.19, "Voronoi_volume_A3": 14.1, "from_the_nearest_Ru_site_A": 1.25}, "Si_to_that_A": 2.2, "host_atoms_well_off_their_sites": 1, "over_the_lowest_form_eV": {"r²SCAN": 0.04}}, {"form": "D", "Si": {"height_A": 1.9, "neighbours_A": {"Ru": [2.2, 2.26, 2.37, 2.43, 2.5, 2.58, 2.6, 2.65, 2.67]}, "next_atom_beyond_those_A": 3.29, "Voronoi_volume_A3": 12.0, "from_the_nearest_Ru_site_A": 0.96, "Bader_charge_e": 1.0}, "Ru_atom_farthest_off_a_site": {"height_A": 0.27, "neighbours_A": {"Si": [2.2], "Ru": [2.51, 2.59, 2.61, 2.61, 2.66, 2.68, 2.69, 2.79]}, "next_atom_beyond_those_A": 3.21, "Voronoi_volume_A3": 14.2, "from_the_nearest_Ru_site_A": 1.27}, "Si_to_that_A": 2.2, "host_atoms_well_off_their_sites": 2, "over_the_lowest_form_eV": {"r²SCAN": 0.08}}, {"form": "E", "Si": {"height_A": 0.61, "neighbours_A": {"Ru": [2.23, 2.26, 2.26]}, "next_atom_beyond_those_A": 2.53, "Voronoi_volume_A3": 13.2, "from_the_nearest_Ru_site_A": 1.42, "Bader_charge_e": 1.31}, "host_atoms_well_off_their_sites": 1, "over_the_lowest_form_eV": {"r²SCAN": 0.36}}, {"form": "F", "Si": {"height_A": 0.7, "neighbours_A": {"Ru": [2.38, 2.39, 2.4, 2.43, 2.44, 2.53, 2.58, 2.69, 2.81, 3.0]}, "next_atom_beyond_those_A": 3.31, "Voronoi_volume_A3": 12.8, "from_the_nearest_Ru_site_A": 0.51, "Bader_charge_e": 0.68}, "Ru_atom_farthest_off_a_site": {"height_A": 0.52, "neighbours_A": {"Ru": [2.25, 2.34, 2.48, 2.51, 2.62, 2.75], "Si": [2.38]}, "next_atom_beyond_those_A": 2.89, "Voronoi_volume_A3": 13.2, "from_the_nearest_Ru_site_A": 1.67}, "Si_to_that_A": 2.38, "host_atoms_well_off_their_sites": 1, "over_the_lowest_form_eV": {"r²SCAN": 0.81}}, {"form": "G", "Si": {"height_A": 2.45, "neighbours_A": {"Ru": [2.2, 2.31, 2.43, 2.43, 2.45, 2.45, 2.57, 2.58]}, "next_atom_beyond_those_A": 3.17, "Voronoi_volume_A3": 12.4, "from_the_nearest_Ru_site_A": 0.67, "Bader_charge_e": 1.06}, "Ru_atom_farthest_off_a_site": {"height_A": 1.88, "neighbours_A": {"Si": [2.2], "Ru": [2.35, 2.35, 2.55, 2.56, 2.71, 2.71, 2.84, 2.87, 2.88]}, "next_atom_beyond_those_A": 3.26, "Voronoi_volume_A3": 12.8, "from_the_nearest_Ru_site_A": 1.28}, "Si_to_that_A": 2.2, "host_atoms_well_off_their_sites": 2, "over_the_lowest_form_eV": {"r²SCAN": 2.77}}], "lowest_form_over_the_lowest_state_of_Si_here_eV": {"r²SCAN": 0.9, "PBEsol": 1.02, "RPBE": 0.85}, "main_hops": [{"hop": 1, "between_forms": ["E", "E"], "atoms_that_move_A": [["Si", 1.69], ["Ru", 1.07], ["Ru", 1.07]], "Si_at_the_top": {"height_A": 0.59, "neighbours_A": {"Ru": [2.15, 2.15, 2.43, 2.46, 2.47, 2.47, 2.47]}, "next_atom_beyond_those_A": 3.22, "Voronoi_volume_A3": 12.0, "Bader_charge_e": 1.17}, "top_over_its_two_ends_eV": {"r²SCAN": [0.62, 0.62]}, "top_over_the_lowest_form_eV": {"r²SCAN": 0.98}}, {"hop": 2, "between_forms": ["D", "E"], "atoms_that_move_A": [["Si", 1.87], ["Ru", 1.18], ["Ru", 0.88]], "Si_at_the_top": {"height_A": 1.25, "neighbours_A": {"Ru": [2.15, 2.19, 2.35, 2.52]}, "next_atom_beyond_those_A": 2.8, "Voronoi_volume_A3": 13.8, "Bader_charge_e": 1.28}, "top_over_its_two_ends_eV": {"r²SCAN": [0.93, 0.66]}, "top_over_the_lowest_form_eV": {"r²SCAN": 1.02}}, {"hop": 3, "between_forms": ["one that isn't listed", "one that isn't listed"], "atoms_that_move_A": [["Ru", 2.55], ["Si", 2.48], ["Ru", 1.88], ["Ru", 1.06]], "Si_at_the_top": {"height_A": 1.65, "neighbours_A": {"Ru": [2.17, 2.19, 2.31, 2.31, 2.54, 2.56, 2.6]}, "next_atom_beyond_those_A": 3.27, "Voronoi_volume_A3": 12.4, "Bader_charge_e": 1.37}, "top_over_the_lowest_form_eV": {"r²SCAN": 3.4}}, {"hop": 4, "between_forms": ["G", "F"], "atoms_that_move_A": [["Si", 2.15], ["Ru", 1.97], ["Ru", 1.49], ["Ru", 1.16]], "Si_at_the_top": {"height_A": 1.34, "neighbours_A": {"Ru": [2.23, 2.3, 2.34, 2.43, 2.44, 2.5, 2.69]}, "next_atom_beyond_those_A": 2.92, "Voronoi_volume_A3": 12.6, "Bader_charge_e": 1.06}, "top_over_its_two_ends_eV": {"r²SCAN": [0.71, 2.68]}, "top_over_the_lowest_form_eV": {"r²SCAN": 3.48}}], "lowest_route_along_[0001]": {"hops_in_a_repeat": 3, "repeat_A": {"[0001]": 4.26, "[4-510]": 0.0}, "highest_hop": 2, "migration_barrier_eV": {"r²SCAN": 1.02, "PBEsol": 1.05, "RPBE": 0.93}}, "lowest_route_along_[4-510]": {"hops_in_a_repeat": 7, "repeat_A": {"[0001]": 0.0, "[4-510]": 7.15}, "highest_hop": 4, "migration_barrier_eV": {"r²SCAN": 3.48, "PBEsol": 3.68, "RPBE": 3.25}}}], "result": {"in the perfect crystal": {"carried_in_r²SCAN_by": "Si in place of Ru, with one Ru vacancy", "activation_energy_eV": {"r²SCAN": 4.32, "PBEsol": 4.62, "RPBE": 4.01}}, "along [0001]": {"carried_in_r²SCAN_by": "Si as an interstitial, or on a site beside an interstitial Ru atom", "activation_energy_eV": {"r²SCAN": 1.92, "PBEsol": 2.07, "RPBE": 1.78}}, "along [4-510]": {"carried_in_r²SCAN_by": "Si in place of Ru, with one Ru vacancy", "activation_energy_eV": {"r²SCAN": 3.92, "PBEsol": 4.22, "RPBE": 3.67}}, "segregation_energy_eV_negative_if_bound": {"r²SCAN": -1.37, "PBEsol": -1.42, "RPBE": -1.31}, "easiest_top_over_the_lowest_state_in_the_perfect_crystal_eV": {"r²SCAN": 0.55, "PBEsol": 0.64, "RPBE": 0.47}, "easiest_direction_less_the_perfect_crystal_eV": {"r²SCAN": -2.4, "PBEsol": -2.55, "RPBE": -2.24}, "agreement": "The methods agree on the sign. In r²SCAN, PBEsol and RPBE the activation energy is lower along the boundary. They span 0.31 eV, or 12% of the largest.", "with_the_segregation_energy_counted": {"about": "That difference plus the segregation energy is the change in the activation energy of the flux of Si, while it's dilute and in equilibrium with the perfect crystal. A strongly bound one soon fills its sites, and then gains less.", "easiest_direction_less_the_perfect_crystal_eV": {"r²SCAN": -3.77, "PBEsol": -3.98, "RPBE": -3.54}, "agreement": "The methods agree on the sign. In r²SCAN, PBEsol and RPBE that flux has a lower activation energy along the boundary. They span 0.44 eV, or 11% of the largest."}, "log10_rates": {"about": "The common logarithm of (kT/h) exp(−E/kT), per second, with that activation energy as E. The prefactor is assumed, and entropies and correlation are left out, so it may be off by a few powers of ten.", "at_100_C": {"easiest direction": {"r²SCAN": -13.0, "PBEsol": -15.1, "RPBE": -11.2, "spread": 3.9}, "perfect crystal": {"r²SCAN": -45.5, "PBEsol": -49.5, "RPBE": -41.3, "spread": 8.2}}, "at_400_C": {"easiest direction": {"r²SCAN": -1.2, "PBEsol": -2.4, "RPBE": -0.2, "spread": 2.2}, "perfect crystal": {"r²SCAN": -19.2, "PBEsol": -21.4, "RPBE": -16.9, "spread": 4.5}}}}, "structures": {"of": "Si as an interstitial, or on a site beside an interstitial Ru atom, at the boundary, relaxed in r²SCAN", "cell_A": [[4.2623, 7.1544, 0.0], [-4.2623, 7.1544, 0.0], [0.0, 0.0, 24.4834]], "boundary_at_z_A": 12.24, "symbols": "Ru Ru Ru Ru Ru Ru Ru Ru Ru Ru Ru Ru Ru Ru Ru Ru Ru Ru Ru Ru Ru Ru Ru Ru Ru Ru Ru Ru Ru Ru Ru Ru Ru Ru Ru Ru Ru Ru Ru Ru Ru Ru Ru Ru Ru Ru Ru Ru Ru Ru Ru Ru Ru Ru Ru Ru Ru Ru Ru Ru Ru Ru Ru Ru Ru Ru Ru Ru Ru Ru Ru Ru Ru Ru Ru Ru Ru Ru Ru Ru Ru Ru Ru Ru Ru Ru Ru Ru Ru Ru Ru Ru Ru Ru Ru Ru Ru Ru Ru Ru Ru Ru Ru Ru Ru Ru Ru Ru Si", "lowest_form_A": [[1.07, 2.71, 0.56], [3.2, 4.31, 0.59], [1.07, 0.13, 0.99], [3.2, 1.68, 1.77], [1.07, 2.33, 22.51], [3.2, 6.45, 23.43], [1.07, 4.99, 23.68], [3.2, 1.66, 23.88], [1.07, 9.87, 0.56], [3.2, 11.46, 0.59], [1.07, 7.28, 0.99], [3.2, 8.84, 1.77], [1.07, 9.48, 22.51], [3.2, 13.6, 23.43], [1.07, 12.14, 23.68], [3.2, 8.81, 23.88], [1.07, 4.82, 2.05], [3.2, 6.3, 2.32], [1.07, 2.23, 3.11], [3.2, 3.79, 3.28], [1.07, 6.84, 3.81], [3.2, 1.21, 4.26], [1.07, 4.29, 4.75], [3.2, 5.83, 5.01], [1.07, 1.74, 5.7], [3.21, 3.26, 5.96], [1.08, 6.34, 6.48], [3.21, 0.72, 6.81], [1.08, 3.79, 7.41], [3.21, 5.33, 7.66], [1.06, 1.22, 8.33], [3.21, 2.74, 8.61], [1.11, 5.85, 9.1], [3.2, 0.23, 9.34], [1.09, 3.24, 10.1], [3.22, 4.77, 10.26], [1.07, 0.76, 11.09], [3.21, 2.24, 11.4], [1.15, 5.35, 11.62], [3.21, 4.4, 12.89], [1.07, 2.83, 12.84], [3.2, 6.93, 12.39], [1.09, 5.51, 14.04], [3.19, 2.33, 14.4], [1.0, 0.83, 14.69], [3.18, 4.91, 15.44], [1.04, 3.39, 15.58], [3.19, 0.32, 16.24], [1.04, 5.94, 16.58], [3.18, 2.87, 17.05], [1.05, 1.34, 17.33], [3.19, 5.42, 18.03], [1.05, 3.89, 18.26], [3.19, 0.82, 18.81], [1.06, 6.44, 19.2], [3.19, 3.37, 19.72], [1.06, 1.84, 19.94], [3.19, 5.92, 20.67], [1.06, 4.39, 20.94], [3.19, 1.32, 21.37], [1.06, 6.96, 21.82], [3.19, 3.9, 22.41], [1.07, 11.97, 2.05], [3.2, 13.45, 2.32], [1.07, 9.39, 3.11], [3.2, 10.94, 3.28], [1.07, 14.0, 3.81], [3.2, 8.36, 4.26], [1.07, 11.45, 4.75], [3.2, 12.98, 5.0], [1.08, 8.89, 5.69], [3.21, 10.42, 5.95], [1.07, 13.49, 6.48], [3.21, 7.86, 6.86], [1.08, 10.94, 7.41], [3.21, 12.48, 7.65], [1.1, 8.37, 8.33], [3.21, 9.89, 8.6], [1.05, 13.0, 9.1], [3.22, 7.37, 9.56], [1.07, 10.4, 10.1], [3.21, 11.9, 10.19], [1.13, 7.92, 11.05], [3.22, 9.45, 11.36], [1.02, 12.53, 11.63], [3.2, 11.6, 12.84], [1.07, 9.98, 12.84], [-1.16, 7.03, 13.64], [1.02, 12.63, 14.05], [3.18, 9.44, 14.3], [1.07, 7.96, 14.67], [3.19, 12.08, 15.38], [1.07, 10.53, 15.58], [3.18, 7.44, 16.19], [1.06, 13.1, 16.57], [3.19, 10.01, 17.05], [1.06, 8.49, 17.32], [3.19, 12.58, 18.03], [1.06, 11.05, 18.26], [3.19, 7.97, 18.78], [1.06, 13.6, 19.2], [3.19, 10.52, 19.72], [1.06, 8.99, 19.94], [3.19, 13.07, 20.67], [1.06, 11.54, 20.94], [3.19, 8.47, 21.37], [1.06, 14.11, 21.82], [3.2, 11.05, 22.41], [3.28, 13.86, 11.48]], "top_of_the_easiest_route_A": [[1.07, 2.71, 0.56], [3.2, 4.31, 0.59], [1.07, 0.13, 0.99], [3.2, 1.68, 1.77], [1.07, 2.33, 22.51], [3.2, 6.45, 23.43], [1.07, 4.99, 23.68], [3.2, 1.66, 23.88], [1.07, 9.87, 0.56], [3.2, 11.46, 0.59], [1.07, 7.28, 0.99], [3.2, 8.84, 1.77], [1.07, 9.48, 22.51], [3.2, 13.6, 23.43], [1.07, 12.14, 23.68], [3.2, 8.81, 23.88], [1.08, 4.82, 2.05], [3.22, 6.3, 2.32], [1.08, 2.24, 3.11], [3.22, 3.79, 3.28], [1.1, 6.85, 3.81], [3.23, 1.21, 4.26], [1.1, 4.29, 4.75], [3.24, 5.83, 5.01], [1.11, 1.74, 5.69], [3.25, 3.26, 5.95], [1.12, 6.34, 6.48], [3.26, 0.71, 6.82], [1.13, 3.79, 7.41], [3.27, 5.32, 7.65], [1.13, 1.22, 8.32], [3.27, 2.74, 8.6], [1.16, 5.85, 9.11], [3.26, 0.24, 9.43], [1.14, 3.23, 10.07], [3.3, 4.8, 10.24], [1.13, 0.76, 11.0], [3.27, 2.23, 11.33], [1.24, 5.24, 11.6], [3.24, 4.39, 12.86], [1.1, 2.76, 12.84], [3.3, 6.91, 12.34], [1.04, 5.58, 13.99], [3.21, 2.37, 14.42], [0.75, 0.85, 14.84], [3.13, 4.93, 15.43], [1.01, 3.39, 15.57], [3.14, 0.29, 16.19], [0.99, 5.91, 16.58], [3.14, 2.87, 17.03], [1.02, 1.34, 17.36], [3.14, 5.43, 18.03], [1.02, 3.89, 18.27], [3.15, 0.81, 18.79], [1.02, 6.44, 19.2], [3.16, 3.37, 19.73], [1.03, 1.83, 19.95], [3.17, 5.91, 20.67], [1.04, 4.39, 20.94], [3.18, 1.32, 21.37], [1.04, 6.96, 21.82], [3.18, 3.9, 22.41], [1.08, 11.97, 2.05], [3.22, 13.45, 2.32], [1.08, 9.39, 3.11], [3.22, 10.94, 3.28], [1.1, 14.0, 3.81], [3.23, 8.36, 4.26], [1.11, 11.45, 4.75], [3.24, 12.99, 5.01], [1.12, 8.89, 5.69], [3.25, 10.42, 5.95], [1.12, 13.5, 6.48], [3.26, 7.86, 6.85], [1.13, 10.94, 7.4], [3.27, 12.47, 7.65], [1.14, 8.37, 8.32], [3.27, 9.9, 8.6], [1.15, 13.01, 9.1], [3.28, 7.36, 9.51], [1.14, 10.42, 10.09], [3.27, 11.95, 10.25], [1.24, 7.96, 10.94], [3.28, 9.45, 11.33], [1.11, 12.52, 11.62], [3.23, 11.56, 12.84], [1.09, 9.98, 12.82], [3.58, 13.92, 11.86], [0.99, 12.66, 14.04], [3.09, 9.47, 14.36], [1.01, 7.89, 14.56], [3.15, 12.07, 15.4], [1.03, 10.55, 15.6], [3.04, 7.42, 16.25], [1.01, 13.09, 16.58], [3.13, 10.03, 17.04], [1.0, 8.5, 17.32], [3.14, 12.58, 18.03], [1.01, 11.04, 18.27], [3.14, 7.97, 18.8], [1.02, 13.6, 19.2], [3.16, 10.52, 19.72], [1.02, 8.99, 19.94], [3.16, 13.07, 20.67], [1.04, 11.54, 20.94], [3.17, 8.47, 21.37], [1.04, 14.11, 21.82], [3.18, 11.05, 22.41], [-1.86, 7.52, 13.49]]}, "notes_on_the_results": {"doubts": ["For Si as an interstitial, or on a site beside an interstitial Ru atom, at the boundary: its highest hop along [4-510] moves 4 atoms at once, by 6.8 Å in all, in a cell only 8.3 Å wide, so its barrier may depend on that width."]}, "run_times": ["search for forms and paths on the learned potential PET-MAD, 23 runs (95 to 109 atoms): 2 to 2,188 s each on 8 vCPUs (AMD EPYC, Intel Xeon).", "search for forms and paths on the learned potential PET-MAD, 2 runs (107 to 109 atoms): 2,693 to 4,450 s each on 16 vCPUs (AMD EPYC, Intel Xeon).", "r²SCAN relaxations of forms, paths and saddles in the DFT code, 106 runs (95 to 109 atoms): 147 to 3,552 s each on 8 vCPUs (AMD EPYC, AMD EPYC 9755, AMD EPYC 9845, Intel Xeon, Intel Xeon 6975P-C).", "r²SCAN single point, with a search for lower electronic states, in the DFT code (108 atoms): 385 s on 16 vCPUs (AMD EPYC).", "PBEsol stresses of the perfect crystal, for its lattice, in the DFT code (2 atoms): 13 s on 16 vCPUs (AMD EPYC).", "PBEsol single point, with a search for lower electronic states, in the DFT code, 15 runs (95 to 109 atoms): 238 to 726 s each on 8 vCPUs (AMD EPYC, AMD EPYC 9755, Intel Xeon).", "RPBE stresses of the perfect crystal, for its lattice, in the DFT code (2 atoms): 13 s on 16 vCPUs (AMD EPYC).", "RPBE single point, with a search for lower electronic states, in the DFT code, 15 runs (95 to 109 atoms): 251 to 828 s each on 8 vCPUs (AMD EPYC, AMD EPYC 9755, Intel Xeon, Intel Xeon Platinum 8488C).", "r²SCAN single point, with a search for lower electronic states, in the DFT code, 25 runs (107 to 109 atoms): 35 to 50 s each on one H100.", "r²SCAN single point, with a search for lower electronic states, in the DFT code (108 atoms): 37 s on one H200.", "r²SCAN single point, with a search for lower electronic states, in the DFT code, 6 runs (95 to 96 atoms): 676 to 1,198 s each on 8 vCPUs (AMD EPYC, AMD EPYC 9755, Intel Xeon 6975P-C)."]}